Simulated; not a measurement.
{"material": "amorphous Sb₂₄Ge₁₆Se₆₀", "family": "chalcogenide glasses", "design": {"Ge": 16, "As": 0, "Sb": 24, "Si": 0, "Ga": 0, "chalcogens": {"Se": 100}}, "nominal_atomic_percent": {"Sb": 24, "Ge": 16, "Se": 60.0}, "method": "One small cell of this glass, which a learned potential quenched from the melt. r²SCAN-D3 in the DFT code relaxed the atoms without spin, in a cell whose volume the potential had set, and HSE06 was run on the result. A gap lies between a cell's highest filled and lowest empty levels at Γ. The gap without tail states leaves about four orbitals per hundred atoms out of each band. The formation energy is from the elements' crystals, with no correction. The quench is many orders of magnitude faster than any real melt's, and the glass has no hydrogen or pores, so a deposited film may be denser or lighter. This composition may crystallise or unmix when it is really melted. In tests r²SCAN-D3 lowered the potential's resting cells by 20 to 75 meV/atom, so the potential's structures are approximate.", "check_against_measurements": "None of these values has been checked against measurements.", "atoms_in_the_cell": {"Ge": 13, "Sb": 20, "Se": 49}, "shows_crystalline_order": false, "formation_energy_ev_per_atom": -0.174, "r2scan_gap_ev": 0.533, "r2scan_gap_without_tail_states_ev": 1.731, "hse06_gap_ev": 0.787, "hse06_gap_without_tail_states_ev": 2.171, "relaxation": {"converged": true, "steps": 37, "energy_change_ev": -4.865, "largest_force_left_ev_per_angstrom": 0.042}, "structure_from_the_learned_potential": {"cubic_cell_side_angstrom": 13.626, "positions_angstrom": {"Ge": [[2.243, 6.669, 6.898], [10.378, 10.399, 8.483], [5.851, 11.915, 11.552], [3.562, 13.393, 5.079], [13.517, 8.055, 5.015], [6.265, 6.577, 2.095], [8.687, 5.033, 7.338], [11.784, 1.306, 4.214], [10.01, 7.917, 5.707], [11.882, 5.337, 12.037], [4.769, 11.167, 3.464], [12.028, 12.359, 1.755], [3.126, 10.532, 11.064]], "Sb": [[9.483, 13.229, 10.127], [3.462, 10.104, 6.675], [11.728, 8.473, 13.354], [12.576, 6.678, 8.572], [7.285, 0.724, 13.607], [4.785, 5.732, 9.66], [11.956, 2.752, 7.936], [5.979, 3.26, 2.894], [6.276, 2.626, 8.377], [2.299, 0.146, 9.719], [1.153, 3.247, 11.051], [6.966, 8.496, 3.844], [7.602, 4.334, 13.076], [1.643, 3.101, 4.539], [7.588, 9.243, 9.951], [1.02, 10.259, 1.951], [8.767, 11.827, 3.49], [3.269, 7.584, 13.553], [8.687, 1.402, 5.577], [0.938, 4.633, 1.166]], "Se": [[1.995, 2.428, 2.057], [1.715, 6.41, 4.594], [6.804, 3.859, 6.104], [8.012, 7.414, 6.87], [0.177, 1.139, 5.438], [2.919, 8.182, 11.017], [3.872, 2.055, 5.474], [13.002, 11.337, 3.656], [8.022, 4.832, 2.084], [13.352, 7.164, 11.724], [3.298, 12.902, 2.736], [12.903, 3.342, 13.019], [11.963, 1.102, 1.878], [11.713, 12.14, 9.318], [13.503, 11.634, 0.047], [9.224, 2.317, 12.987], [10.129, 8.573, 9.97], [7.769, 10.642, 12.13], [13.386, 1.355, 9.707], [5.871, 7.247, 13.457], [10.414, 3.158, 4.72], [1.992, 12.259, 6.452], [3.848, 3.441, 8.874], [9.509, 8.226, 3.392], [9.575, 1.69, 8.506], [6.32, 0.568, 11.13], [5.552, 2.737, 0.288], [1.134, 8.773, 7.343], [10.333, 6.243, 13.562], [1.019, 5.087, 8.173], [7.928, 0.657, 3.076], [7.3, 4.744, 9.595], [4.062, 11.432, 13.061], [1.129, 11.568, 10.391], [2.409, 1.221, 12.075], [13.279, 8.01, 1.773], [4.835, 11.151, 9.503], [4.588, 6.887, 7.298], [8.186, 11.441, 8.435], [11.126, 4.715, 9.788], [3.51, 9.264, 4.144], [11.769, 6.248, 5.942], [11.091, 9.967, 6.275], [9.882, 11.597, 1.149], [5.619, 12.188, 5.484], [2.825, 5.045, 13.054], [4.449, 5.387, 3.033], [10.619, 13.148, 5.335], [6.536, 10.471, 2.029]]}}, "structure_relaxed_by_dft": {"cubic_cell_side_angstrom": 13.626, "positions_angstrom": {"Ge": [[2.103, 6.643, 6.951], [10.151, 10.577, 8.169], [5.939, 11.848, 11.192], [3.958, 13.12, 5.205], [13.392, 8.308, 5.194], [6.349, 6.427, 1.839], [8.621, 4.921, 7.458], [11.658, 1.418, 4.514], [9.966, 7.734, 5.652], [10.771, 5.231, 12.844], [5.015, 10.92, 3.363], [12.156, 12.717, 1.936], [3.095, 10.734, 10.958]], "Sb": [[9.657, 13.232, 10.108], [3.635, 9.847, 6.493], [12.108, 8.866, 12.805], [12.771, 6.878, 9.344], [7.307, 0.545, 13.606], [4.684, 5.582, 9.503], [11.836, 2.755, 8.762], [5.419, 3.005, 2.61], [5.908, 2.305, 7.997], [1.201, 0.221, 9.849], [1.305, 3.521, 11.597], [7.14, 8.283, 3.625], [8.09, 4.322, 12.842], [1.43, 3.381, 4.542], [7.395, 8.6, 9.806], [1.094, 10.669, 1.602], [8.813, 12.012, 3.664], [3.348, 7.306, 13.103], [8.402, 1.484, 5.67], [1.254, 4.387, 1.757]], "Se": [[2.708, 2.281, 2.487], [1.573, 6.612, 4.662], [6.844, 3.784, 5.969], [7.93, 7.185, 6.71], [0.114, 1.401, 5.598], [3.601, 8.403, 10.711], [4.075, 1.663, 5.904], [13.481, 11.748, 3.625], [7.94, 4.636, 1.874], [0.049, 7.01, 11.83], [3.853, 12.902, 2.799], [13.482, 3.096, 0.092], [11.758, 1.413, 2.194], [11.75, 12.215, 8.815], [13.413, 12.297, 0.005], [9.329, 2.081, 13.163], [9.974, 8.717, 9.627], [7.506, 10.229, 11.838], [12.602, 1.341, 10.831], [5.971, 7.245, 13.256], [10.244, 3.226, 5.1], [2.192, 11.98, 6.302], [3.666, 3.327, 8.679], [9.622, 7.734, 3.286], [9.408, 1.903, 8.842], [6.692, 0.48, 11.016], [5.368, 2.236, 0.118], [1.213, 8.826, 7.429], [9.925, 7.491, 13.067], [1.012, 5.189, 8.502], [7.796, 0.761, 3.183], [7.071, 4.503, 9.478], [4.136, 11.712, 12.841], [0.858, 11.297, 10.56], [2.567, 1.201, 11.798], [13.245, 8.489, 1.489], [4.526, 11.632, 9.26], [4.459, 6.538, 7.003], [8.193, 11.935, 8.371], [11.046, 4.964, 10.002], [3.579, 9.101, 3.884], [11.897, 6.452, 6.103], [10.585, 10.015, 5.898], [10.096, 11.641, 1.461], [5.86, 11.642, 5.548], [3.47, 4.742, 12.55], [4.398, 5.421, 2.722], [10.61, 13.118, 5.407], [6.754, 10.288, 1.891]]}}, "run_times": ["a learned potential's quench at 0.5 K/ps in LAMMPS, 4 melts to a run, 4 runs (400 atoms): 6,350 to 7,367 s each on 4 vCPUs (AMD EPYC).", "a learned potential's quench of 6 small cells in LAMMPS (82 atoms): 264 s on 4 vCPUs (AMD EPYC).", "r²SCAN-D3 relaxation, 6 runs (78 to 83 atoms): 270 to 661 s each on 16 vCPUs (AMD EPYC).", "r²SCAN-D3 single point, 6 runs (78 to 83 atoms): 14 to 33 s each on 16 vCPUs (AMD EPYC, Intel Xeon).", "HSE06 single point, 6 runs (78 to 83 atoms): 27 to 56 s each on 16 vCPUs (AMD EPYC, Intel Xeon)."]}